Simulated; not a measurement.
{"property": "nucleation of a metal on a surface: a small cluster, flat against heaped", "metal": "Bi", "atoms": 3, "substrate": "monolayer h-BN", "series": ["Bi clusters on monolayer h-BN, by the number of atoms", "Clusters of 3 atoms on monolayer h-BN, by the metal", "Clusters of 3 Bi atoms, by the substrate"], "slab": "It's one free-standing layer. Its cell has 50 atoms.", "method": "Plane-wave PAW DFT, with a dipole correction, a 2×2 k-mesh and 0.03 eV of Gaussian smearing, from which the energies are extrapolated to none. r²SCAN+rVV10 (cutoff 510 eV) chose the structures. PBEsol (510 eV) and rev-vdW-DF2 (510 eV) relaxed those again wherever they give a value, with no wider search. Each of these has its own lattice constant. In the DFT code each final energy had a search for lower electronic states with collinear spins, which doesn't try every magnetic order. There is no spin–orbit, zero-point or thermal term, and no vibrations were calculated. The free atom is in each method's lowest state, which needn't be the real atom's.", "search": "The learned potentials PET-MAD-S v1.6.0 and PET-OMat-S v1.0.0 (with D3) and a third one relaxed 370 random, grown and altered starts, and any that split or came within 4.3 Å of its periodic image was dropped. r²SCAN+rVV10 at 450 eV on a 1×1 k-mesh shifted off Γ began to relax 15 of their low structures, and went on with 8, of which 4 had the full settings. A potential also chose some of the relaxations' steps, but every structure here ends on DFT's own forces (at most 0.06 eV/Å, or 0.08 in the other relaxed methods).", "definitions": "A cluster is heaped if an atom sits on top of others, or stands over 1.2 Å above one and clearly further from the slab, so an upright one counts. Any other is called flat, and can be tilted, puckered or even three-dimensional. Either may be a saddle. One under which a bond of the slab has parted counts apart, as reacted. Reactions, alloying and defects weren't searched for. But for their difference, the energies are of the lower of flat and heaped, and a positive binding is a gain.", "known_errors": "This method missed our own marks against measurements. In r²SCAN+rVV10, dimers' binding on metals had a median error of 47% (0.09 eV; always guessing the measured median gives 34%), too strong in 6 of 14, with the right sign in 10 of 11 changes over 0.1 eV. Lone atoms' binding, nearly all on metals, had a median error of 26% (0.53 eV; always guessing the measured median gives 15%), too strong in 21 of 26, with the right sign in 48 of 62 changes over 0.1 eV. Whether the flat cluster of six is the lower gave the observed wetting in 50 of 59 pairs, and wrongly said 'wets' in 9 and 'does not wet' in 0, while guessing that metals alone are wetted gets 50. No nitride, silica or passivated face was among these. A search of twice the effort from another seed, on 25 random pairs of this sort, ended over 0.1 eV lower for 8 of 129 structures and as much higher for 1 (by at most 1.2 eV, or 11% of that one's binding against free atoms). It found 6 forms that the first hadn't, and missed 3. With a denser mesh (and a metal one layer thicker) or a wider sheet, the binding per atom of 12 clusters of four against free atoms moved by at most 0.09 eV (2%). Heaped less flat moved by at most 0.11 eV (10% of its mean size), but for one case whose new search missed the lowest heap, by 2.0 eV.", "energies_eV": {"heaped less flat, for the whole cluster (positive if flat is lower)": {"r²SCAN+rVV10": 0.13, "PBEsol": 0.05, "rev-vdW-DF2": 0.13}, "binding per atom, against lone adatoms": {"r²SCAN+rVV10": 1.45, "PBEsol": 1.85, "rev-vdW-DF2": 1.71}, "binding of the last atom, against a lone adatom": {"r²SCAN+rVV10": 2.13, "PBEsol": 2.47, "rev-vdW-DF2": 2.22}, "binding per atom, against free atoms": {"r²SCAN+rVV10": 1.63, "PBEsol": 1.89, "rev-vdW-DF2": 1.89}}, "agreement_on_the_sign": {"heaped less flat, for the whole cluster (positive if flat is lower)": "too close to tell, as a value is within 0.05 eV of zero", "binding per atom, against lone adatoms": "all 3 methods agree"}, "structures_in_r²SCAN+rVV10": {"surface_cell_ang": [[12.5, 0.0], [6.25, 10.82]], "flat": {"shape": "planar", "raised_atoms": 0, "distances_between_neighbours_ang": [2.86, 2.87, 3.02], "each_atom's_nearest_in_the_slab_ang": ["N 3.55", "N 3.76", "N 3.75"], "heights_over_the_clean_slab's_highest_atom_but_H_ang": [3.51, 3.65, 3.66], "largest_move_of_a_slab_atom_but_H_ang": 0.07, "bader_charge_e": 0.06, "atoms'_Hirshfeld_moments_muB": [-0.4, 0.7, 0.7], "moment_of_the_cell_muB": 1.0, "highest_filled_and_lowest_empty_level_on_the_mesh_from_the_vacuum_eV": [-4.38, -3.43], "binding_within_the_cluster_lifted_off_and_frozen_eV": 4.39, "binding_of_that_frozen_cluster_to_the_slab_eV": 0.51, "distance_to_its_periodic_image_ang": 9.5, "atoms_from_its_middle_ang": ["Bi -0.14 1.61 -0.10", "Bi 1.58 -0.68 0.04", "Bi -1.44 -0.93 0.05"], "nearest_slab_atoms_ang": ["N -0.17 1.53 -3.64", "N -1.42 -0.63 -3.68", "N 1.08 -0.63 -3.68", "B -0.17 2.98 -3.62", "B 2.33 -1.35 -3.64", "B 1.08 0.81 -3.66", "B -1.43 0.81 -3.65", "B -2.67 -1.35 -3.64", "B -0.17 -1.35 -3.67"]}, "heaped": {"shape": "planar", "raised_atoms": 1, "distances_between_neighbours_ang": [2.86, 2.87, 3.03], "each_atom's_nearest_in_the_slab_ang": ["N 3.68", "B 3.76", "B 6.21"], "heights_over_the_clean_slab's_highest_atom_but_H_ang": [3.56, 3.6, 6.11], "largest_move_of_a_slab_atom_but_H_ang": 0.08, "bader_charge_e": 0.04, "atoms'_Hirshfeld_moments_muB": [0.7, -0.4, 0.7], "moment_of_the_cell_muB": 1.0, "highest_filled_and_lowest_empty_level_on_the_mesh_from_the_vacuum_eV": [-4.46, -3.49], "binding_within_the_cluster_lifted_off_and_frozen_eV": 4.39, "binding_of_that_frozen_cluster_to_the_slab_eV": 0.38, "distance_to_its_periodic_image_ang": 10.1, "atoms_from_its_middle_ang": ["Bi -1.36 0.59 -0.87", "Bi 1.13 -0.82 -0.82", "Bi 0.23 0.23 1.69"], "nearest_slab_atoms_ang": ["N -0.94 0.22 -4.50", "B 0.31 -0.50 -4.48", "B -0.94 1.66 -4.47", "N 1.56 0.22 -4.46", "B -2.19 -0.50 -4.47", "N 0.31 -1.94 -4.46", "B 2.81 -0.50 -4.43", "B 1.56 -2.67 -4.43", "N -2.19 2.39 -4.44", "N 2.81 -1.94 -4.42", "N -3.44 0.22 -4.44"]}}, "lone_adatom": {"binding_against_the_free_atom_eV": {"r²SCAN+rVV10": 0.18, "PBEsol": 0.05, "rev-vdW-DF2": 0.18}, "in_r²SCAN+rVV10": {"each_atom's_nearest_in_the_slab_ang": ["B 3.86"], "heights_over_the_clean_slab's_highest_atom_but_H_ang": [3.58], "largest_move_of_a_slab_atom_but_H_ang": 0.03, "bader_charge_e": 0.03, "atoms'_Hirshfeld_moments_muB": [2.8], "moment_of_the_cell_muB": 3.0, "highest_filled_and_lowest_empty_level_on_the_mesh_from_the_vacuum_eV": [-5.41, -2.76]}}, "free_atom's_unpaired_electrons": {"r²SCAN+rVV10": 3.0, "PBEsol": 3.0, "rev-vdW-DF2": 3.0, "HSE06+D3(BJ)": 3.0}, "clean_slab_in_r²SCAN+rVV10": {"band_edges_from_the_vacuum_on_a_3x3_mesh_through_Gamma_eV": [-6.04, -0.84]}, "other_runs": "Those of the lone adatom, the clean slab and the other references are in this pair's record of two atoms, and each smaller cluster's in its own.", "run_times": ["relaxations with a learned potential, and not DFT, 4 runs (53 atoms): 1 to 9 s each on one shared H100.", "search for a cluster's structures on the learned potential PET-MAD-S v1.6.0 (53 atoms): 282 s on 8 vCPUs (AMD EPYC).", "search for a cluster's structures on the learned potential PET-OMat-S v1.0.0 (53 atoms): 357 s on 8 vCPUs (AMD EPYC).", "r²SCAN+rVV10 points of a first look at a cluster, in the DFT code, 7 runs (53 atoms): 59 to 197 s each on 8 vCPUs (AMD EPYC 9755, Intel Xeon).", "r²SCAN+rVV10 points of a first look at a cluster (first steps chosen on PET-MAD-S v1.6.0, corrected to them), in the DFT code, 3 runs (53 atoms): 53 to 149 s each on 8 vCPUs (AMD EPYC, AMD EPYC 9755).", "r²SCAN+rVV10 points of a first look at a cluster (first steps chosen on PET-OMat-S v1.0.0, corrected to them), in the DFT code, 5 runs (53 atoms): 46 to 138 s each on 8 vCPUs (AMD EPYC, AMD EPYC 9755, Intel Xeon).", "r²SCAN+rVV10 points that relax a cluster, in the DFT code, 6 runs (53 atoms): 22 to 118 s each on 8 vCPUs (AMD EPYC, AMD EPYC 9755, Intel Xeon).", "r²SCAN+rVV10 points that relax a cluster (first steps chosen on PET-MAD-S v1.6.0, corrected to them), in the DFT code (53 atoms): 37 s on 8 vCPUs (AMD EPYC 9755).", "r²SCAN+rVV10 points that relax a cluster, with the search for lower states, in the DFT code, 4 runs (53 atoms): 163 to 392 s each on 16 vCPUs (AMD EPYC, Intel Xeon, Intel Xeon 6975P-C).", "PBEsol points that relax a cluster, with the search for lower states, in the DFT code, 2 runs (53 atoms): 77 s each on 16 vCPUs (Intel Xeon, Intel Xeon 6975P-C).", "rev-vdW-DF2 points that relax a cluster, with the search for lower states, in the DFT code, 2 runs (53 atoms): 60 to 90 s each on 16 vCPUs (AMD EPYC, Intel Xeon).", "r²SCAN+rVV10 single points of a cluster lifted off its slab, with the search for lower states, in the DFT code, 2 runs (3 atoms): 62 to 152 s each on 8 vCPUs (AMD EPYC, Intel Xeon)."]}